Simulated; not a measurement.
{"formula": "Li3PdGa3O8", "space_group": "R-3m", "property": "orbital make-up of the electronic states", "method": {"name": "r²SCAN, with Löwdin's projections of the states", "program": "our DFT code", "known_error": "In our tests on 61 crystals, our DFT code and VASP agreed within 0.05 eV on a centre and 1 point on a share nine times in ten, but another choice of orbitals often changes a share by 10 to 60% of itself, and typically moves a centre by 0.1 eV, or by 0.3 for an early metal's d and 0.7 for a metal's p."}, "notes": ["Our DFT code projects the states on free atoms' orbitals, made orthogonal by Löwdin's method, and our own script averages over energy, so counts and shares are approximate.", "A shell's centre is the mean energy of the middle 80% of its filled states, over all its element's atoms, and its marks are the means around their 10% and 90% points. Its count includes its share of the bonds, so a formally empty shell has one too.", "What a shell has below the lowest energy that is counted, as in the 2s bands of N, O and F, is left out, so its count can be short.", "Energies are from the valence-band top, and states are counted down to −12 eV, or −17 for Ga 4s. A shell may have gaps between its marks, so its centre is a mean and needn't be a level. Weight in a distant band can pull a mark far out, and the centre too.", "The shares of the highest filled and the lowest empty state are means over any states that are degenerate with them. Those within 0.3 eV can differ, since a flatter band nearby can outweigh that state.", "The rest of the states lies in shells that aren't named, such as most elements' outer s, or in no orbital, as between the atoms. Most metals' empty p shells aren't projected on, so their neighbours' counts and shares take in part of that weight.", "The remaining notes are on the crystal's structure and ground state.", "In our tests on compounds of Rh, Ir, Pd, Pt or Au with oxygen or a halogen, the gap in r²SCAN was typically 30 to 50% narrower than HSE06's, which may itself be too wide."], "values": {"filled_shells": {"Pd 4d": {"electrons_per_atom": 7.9, "centre_eV": -3.42, "lower_mark_eV": -5.9, "upper_mark_eV": -0.4}, "Ga 4s": {"electrons_per_atom": 0.5, "centre_eV": -5.42, "lower_mark_eV": -6.6, "upper_mark_eV": -2.6}, "Ga 4p": {"electrons_per_atom": 0.7, "centre_eV": -3.7, "lower_mark_eV": -5.5, "upper_mark_eV": -1.5}, "O 2p": {"electrons_per_atom": 5.0, "centre_eV": -2.51, "lower_mark_eV": -5.5, "upper_mark_eV": -0.6}}, "shares_within_0.3_eV_of_the_valence_band_top_percent": {"O 2p": 72, "Pd 4d": 24, "Ga 4s": 1, "Ga 4p": 1, "the rest": 3}, "shares_within_0.3_eV_of_the_conduction_band_bottom_percent": {"Pd 4d": 44, "O 2p": 44, "Ga 4p": 4, "the rest": 8}, "shares_of_the_highest_filled_state_percent": {"O 2p": 78, "Pd 4d": 18, "Ga 4s": 1, "the rest": 2}, "shares_of_the_lowest_empty_state_percent": {"Pd 4d": 45, "O 2p": 40, "Ga 4p": 5, "the rest": 9}}, "structure": {"cell": {"a": 5.877, "c": 14.457}, "sites": [["Li", "9d", 0.5, 0, 0.5], ["Pd", "3a", 0, 0, 0], ["Ga", "9e", 0.5, 0, 0], ["O", "6c", 0, 0, 0.2589], ["O", "18h", 0.1658, 0.8342, 0.0728]], "relaxed_in": "r²SCAN", "starting_structure": "a guess, made by putting other elements into a known structure and scaling its cell"}, "ground_state": {"method": "r²SCAN", "program": "our DFT code", "energy_above_hull_meV_per_atom": 45, "magnetic_order": "none"}, "run_times": {"this_property": ["Our DFT code, r²SCAN single point with density of states (15 atoms, 5×5×5 k-mesh, 12×12×12 k-mesh for the density of states): 9 s on 16 vCPUs (AMD EPYC)."]}}